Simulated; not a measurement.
{"property": "how strain changes a point defect's energies", "host": "silicon", "formula": "Si", "defect": "N on a site of Si paired with an interstitial N", "symbol": "N_Si–N_i", "method": "Plane-wave PAW DFT, in a supercell of 256 sites with one k-point away from Γ, Gaussian smearing of 0.01 eV and no symmetry, at 0 K and without vibrations, dispersion or spin–orbit coupling. Each charge starts from its own lowest site, structure and spin, which a search of many sites, rebonded shapes and random moves had found in r²SCAN and HSE06, without strain and with an older build. Other low shapes or spins were tried again here, and any that came lower was taken. HSE06 relaxed the atoms to 0.005 eV/Å without strain, and to 0.01 at each strain of the series. DD-r²SCAN and r²SCAN each moved the atoms again, without strain. Each method has its own lattice and elastic constants, and its cutoff's middle is 510 eV in HSE06, 570 eV in DD-r²SCAN and 570 eV in r²SCAN. DD-r²SCAN is a dielectric-dependent global hybrid on r²SCAN, whose 8.5% of exact exchange is the inverse of r²SCAN's optical permittivity. G₀W₀ gives only the slope of the host's gap, on r²SCAN's orbitals and lattice and among 6×6×6 k-points, and warned that its gap or screening isn't converged. Each relaxed cell was searched for lower electronic states. A strained one starts from the unstrained structure and magnetic order, so another form may come lower under strain. Dipoles come from the stress less the perfect supercell's, averaged over the defect's own symmetry.", "known_error": "Against measurements, and as a share of their mean size, HSE06 missed the volumes of 12 dopants in Si, Ge, GaAs and diamond by 20% on average, the pressure shifts of 16 levels in Si, Ge, GaAs and InP by 19%, and the traceless dipoles of 6 defects in Si and diamond by 26%, with every clear sign right. Most of those levels' shifts are largely the band's own. No other host was checked, and so no oxide or nitride.", "definitions": "Strain and stress are positive in tension. The conventional cell's a lies along x and its b in the plane of x and y, and tensors are listed as xx, yy, zz, yz, xz and xy. The elastic dipole is minus the formation energy's slope in the strain, with the atoms' chemical potentials fixed. The relaxation volume is that energy's slope in the pressure, where 1 Å³ is 6.24 meV/GPa. It's the crystal's change of volume at a fixed number of sites. An atom's listed neighbours are only its nearest, and may leave out bonds that are over about a tenth longer. Under biaxial strain the crystal is a film on the named plane with a free face, and under uniaxial stress a bar along the named direction with free sides, both by linear elasticity. Slopes are for the printed orientation under each equivalent plane or direction. The series takes at each sign the one that lowers the energy most, as if the defect could turn.", "notes": [], "host_crystal": {"space_group": "Fd-3m", "a_b_c_Å": {"HSE06": [5.439, 5.439, 5.439], "DD-r²SCAN": [5.438, 5.438, 5.438], "r²SCAN": [5.444, 5.444, 5.444]}, "volume_per_atom_Å3": {"HSE06": 20.11, "DD-r²SCAN": 20.1, "r²SCAN": 20.17}, "bulk_modulus_GPa": {"HSE06": 98, "DD-r²SCAN": 99, "r²SCAN": 97}, "elastic_constants_in_HSE06_GPa": {"C11": 169, "C12": 63, "C44": 81}, "band_gap_eV": {"HSE06": 1.14, "DD-r²SCAN": 1.13, "r²SCAN": 0.77}, "gap_under_pressure_meV_per_GPa": {"HSE06": -17.8, "DD-r²SCAN": -17.0, "r²SCAN": -17.7, "G₀W₀": -15.4}}, "states": [{"charge": 0, "net_spin_μB": 0, "structure_in_HSE06": {"point_group_within_0.04_Å": "2", "in_words": "One N has 3 Si at 1.77 to 1.82 Å, and lies 0.79 Å from a site of Si, which in the perfect crystal has 4 neighbours at a mean 2.35 Å. A second has the same distances. One Si lies between the sites, with 2 N at 1.77 Å. The host's other largest moves are Si by 0.41 Å, Si by 0.41 Å, Si by 0.32 Å and Si by 0.32 Å.", "nearest_atoms_Å": ["Si 0.00 0.51 0.51", "N 0.34 0.70 -1.22", "N -0.34 -1.22 0.70", "Si 0.58 -1.98 2.02", "Si -0.58 2.02 -1.98", "Si 1.69 -0.32 -1.89", "Si -1.69 -1.89 -0.31", "Si 1.89 2.04 1.07", "Si -1.89 1.07 2.04"]}, "Bader_charges_and_volumes_in_HSE06": "N -2.34 e and 17.1 Å³; N -2.34 e and 17.1 Å³; Si +1.60 e and 12.1 Å³", "elastic_dipole_eV": {"HSE06": [-21.3, -8.0, -8.0, 2.7, 2.5, -2.5], "DD-r²SCAN": [-21.3, -7.8, -7.8, 2.7, 2.5, -2.5], "r²SCAN": [-20.8, -7.5, -7.5, 2.6, 2.5, -2.5]}, "relaxation_volume_Å3": {"HSE06": -20.4, "DD-r²SCAN": -19.9, "r²SCAN": -19.8}, "slopes_of_the_formation_energy": {"meV_per_%_of_biaxial_strain": {"(0 0 1), (0 1 0)": {"HSE06": 234, "DD-r²SCAN": 234, "r²SCAN": 228}, "(1 0 0)": {"HSE06": 2, "DD-r²SCAN": -1, "r²SCAN": -1}}, "meV_per_%_of_strain_under_uniaxial_stress": {"[1 1 0], [1 0 -1]": {"HSE06": 135, "DD-r²SCAN": 136, "r²SCAN": 133}, "[1 -1 0], [1 0 1]": {"HSE06": 83, "DD-r²SCAN": 83, "r²SCAN": 80}, "[0 1 1]": {"HSE06": -28, "DD-r²SCAN": -29, "r²SCAN": -28}, "[0 1 -1]": {"HSE06": 30, "DD-r²SCAN": 28, "r²SCAN": 27}}}}], "agreement_of_the_methods": "Each of the defect's volumes and slopes has 3 methods. Of the 6 that aren't close to zero, they agree on every sign, and their range is a median 3% of the largest size.", "series_in_HSE06": {"hydrostatic_pressure": {"volume_change_%": [-1.5, 0.0, 1.5], "pressure_GPa": [1.52, 0.0, -1.42], "band_gap_eV": [1.109, 1.136, 1.162], "charge_0": {"change_in_formation_energy_meV": [-191, 0, 183], "mean_distance_from_N_to_its_3_nearest_Si_Å": [1.784, 1.79, 1.796]}}, "biaxial_strain_on_(0 0 1)_unless_another_is_named": {"strain_%": [-2.0, -1.0, 0.0, 1.0, 2.0], "stress_GPa": [-3.92, -1.9, 0.0, 1.8, 3.49], "volume_change_per_unit_strain": 1.26, "band_gap_eV": [0.89, 1.015, 1.136, 0.965, 0.8], "charge_0": {"plane": ["(0 0 1)", "(0 0 1)", null, "(1 0 0)", "(1 0 0)"], "change_in_formation_energy_meV": [-496, -241, 0, -1, -8], "mean_distance_from_N_to_its_3_nearest_Si_Å": [1.78, 1.785, 1.79, 1.795, 1.8]}}, "uniaxial_stress_along_[1 1 0]_unless_another_is_named": {"strain_%": [-1.0, 0.0, 1.0], "stress_GPa": [-1.76, 0.0, 1.7], "volume_change_per_unit_strain": 0.59, "band_gap_eV": [1.027, 1.136, 1.048], "charge_0": {"direction": ["[1 1 0]", null, "[0 1 1]"], "change_in_formation_energy_meV": [-139, 0, -31], "mean_distance_from_N_to_its_3_nearest_Si_Å": [1.788, 1.79, 1.792]}}}, "run_times": ["r²SCAN relaxation and search for lower states of the perfect supercell, in the DFT code (256 atoms): 229 s on 16 vCPUs (AMD EPYC).", "r²SCAN relaxation, in the DFT code, 2 runs (257 atoms): 250 to 316 s each on 8 vCPUs (AMD EPYC).", "HSE06 relaxation and search for lower states of the perfect supercell, in the DFT code (256 atoms): 48 s on one H200.", "HSE06 relaxation and search for lower states, in the DFT code (257 atoms): 62 s on one H200.", "HSE06 relaxations and searches for lower states under strain of the perfect supercell, in the DFT code, 5 runs (256 atoms): 83 to 147 s each on one H200.", "HSE06 relaxations and searches for lower states under strain, in the DFT code (257 atoms): 338 s on one H200.", "DD-r²SCAN relaxation and search for lower states of the perfect supercell, in the DFT code (256 atoms): 62 s on one H200.", "DD-r²SCAN relaxation and search for lower states, in the DFT code (257 atoms): 77 s on one H200.", "r²SCAN relaxation and search for lower states, in the DFT code (257 atoms): 558 s on 16 vCPUs (Intel Xeon)."]}